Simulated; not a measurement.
{"material": "Pm-3m HoMg(110) on I-42m Ag₂BaGeS₄(110)", "family": "metals on semiconductors and insulators", "design": {"substrate": "Ag2BaGeS4", "film": "HoMg", "fit": 1}, "method": "One abrupt interface between two stoichiometric slabs in vacuum, at 0 K, with the film strained to the substrate. Indices are on the axes of each space group's standard setting. Each crystal was relaxed beforehand in r²SCAN+rVV10 in VASP. The learned potential PET-MAD ranked its faces and endings, and with D3 chose the arrangement, and but for magnetic metals and some other magnets set the film's thinning and inner displacements and each slab's far face, which DFT holds as they are. r²SCAN+rVV10 in our DFT code (PAW, 480 eV, dipole correction) relaxed up to 6 Å on each side of the interface, and the same atoms of each slab alone, for up to three pairs of endings. The values are those of the pair with the highest work of separation less the cost of its two cuts, which is the potential's less what the bare slabs gain in DFT. Band edges are those of the unstrained bulk crystals in HSE06, plus any spin–orbit shift from r²SCAN in VASP, lined up by the atoms' potentials in each slab's middle, and followed to the interface along any field there.", "check_against_measurements": {"summary": "The barriers were compared with published measurements on 249 pairs, whatever face was measured and with a pair's two barriers related by its measured gap, and were 0.45 eV off for electrons and 0.53 for holes (root mean square), with the largest misses on wide gaps. Their differences between two substrates under one metal beat predicting none, though for electrons only narrowly without the gaps of over 5 eV, but those between two metals on one substrate didn't: they were 0.44 eV off against 0.38, though 70% of those measured at 0.2 eV or more had the right sign. The works were compared with those of 62 pairs, mostly from liquid drops on ceramics or glass and then raised by 28% (the median by which the solid metals' calculated surface energies exceed their liquids' measured surface tensions), and were 0.76 J/m² too high on average, most of all on nitrides, SiC and diamond, and their differences were worse than predicting none (1.04 against 0.54 J/m²). The dipole is unchecked. Where two metals' barriers were calculated to differ by 0.65 eV or more, the measured difference was typically a third of that, so a ranking of metals is the calculation's, and may not hold in real contacts. The 25 electron barriers that were calculated at 0.6 eV or less, with 1.5 eV or more for holes, were 0.5 eV too low on average. About a fifth of the library was added after this comparison: most of its magnets, ordered alloys and semimetals, every crystal of over 24 atoms, and those with Pr, Nd or a noble gas. Eleven electron barriers with those metals, seven of them Cr's, were then 0.77 eV off, or 0.43 without Cr on BN, which was 2.2 eV too low. Three more were stopped unfinished.", "properties": {"electron barrier": {"bar": "missed, with an error in a change of substrate of 0.63 eV, against a bar of 0.40 and 1.31 for predicting no change", "least_change_taken_as_resolved": "0.65 eV"}, "hole barrier": {"bar": "missed, with an error in a change of substrate of 0.80 eV, against a bar of 0.40 and 1.71 for predicting no change", "least_change_taken_as_resolved": "0.8 eV"}}, "failed": {"a barrier's change between two metals on one substrate": "an error of 0.44 eV, against a bar of 0.40 and 0.38 for predicting no change", "work of separation": "an error in a change of 1.04 J/m², against a bar of 0.45 and 0.54 for predicting no change"}}, "known_limit": "Against measurements of liquid metals on crystals with a gap, this method's works of separation did worse than predicting no change. They are those of ideal, clean faces, and can be many times the measured ones, above all on diamond, SiC and nitrides. Where our DFT code holds a lanthanide's 4f shell in the core, it uses pslibrary's PAW files with an added f projector. That projector was set by agreement with VASP, so a repeat in VASP isn't wholly independent. Our DFT code often warns that a k-mesh, which is shifted off Γ, lacks the crystal's symmetry. For 107 bulk crystals with that warning, the HSE06 gaps were within 0.1 eV of VASP's. Its effect on the slabs is untested.", "warnings": ["The 4f electrons of Ho are held in the core, as for a trivalent atom, by pslibrary's PAW files with an added f projector that was set by agreement with VASP.", "Nothing tests how far the two crystals would react in time, or whether this interface could be grown. Other faces, endings or oxygen contents can give very different values."], "caution": "Some of these results are doubtful; see the notes after them.", "substrate": {"formula": "Ag2BaGeS4", "space_group": "I-42m", "lattice_lengths_A": [6.813, 6.813, 8.001], "face": "(110)", "cells_in_the_ending": 1, "outer_planes_before_relaxing": "Ag, S at 0.6 Å, BaGeS₂ at 2.4 Å (the cut goes through a plane of Ag₂, and leaves it partly filled, with Ag)", "on_the_relaxed_bare_face": "each element's outermost atom lies at a depth of 0.0 Å for S, 0.1 Å for Ag, 1.8 Å for Ge and 2.0 Å for Ba", "hse06_gap_eV": 1.63, "r2scan_rvv10_gap_without_spin_orbit_coupling_eV": 0.98, "spin_orbit_coupling_included": true, "bare_ionisation_energy_eV": 4.81, "bare_electron_affinity_eV": 3.19}, "film": {"formula": "HoMg", "space_group": "Pm-3m", "lattice_lengths_A": [3.764, 3.764, 3.764], "face": "(110)", "cells_in_the_ending": 1, "outer_planes_before_relaxing": "HoMg, HoMg at 2.7 Å", "on_the_relaxed_bare_face": "each element's outermost atom lies at a depth of 0.0 Å for Mg and 0.2 Å for Ho", "note": "The lattice lengths are the unstrained crystal's, and the bare levels the strained film's.", "bare_work_function_eV": 3.82}, "fit": "4 cells of HoMg(110) on 2 of Ag₂BaGeS₄(110), with [1-1-1] along [1-1-1], in 77.1 Å² and 120 atoms; the film is strained by +0.3% and −4.1% in the plane and +0.3% along its normal", "values": {"electron_barrier_eV": 0.37, "hole_barrier_eV": 1.26, "work_of_separation_J_per_m2": 1.98, "shortest_distance_across_A": 2.37, "interface_dipole_eV": 0.26}, "standard_errors": {}, "definitions": {"electron_barrier_eV": "The substrate's conduction edge less the Fermi level.", "hole_barrier_eV": "The Fermi level less the substrate's valence edge.", "work_of_separation_J_per_m2": "The energy to part the interface into two relaxed slabs, with the film still strained.", "shortest_distance_across_A": "The shortest distance between an atom of the substrate and one of the film.", "interface_dipole_eV": "How far joining raises the film's levels against the substrate's, from where a common vacuum level puts them."}, "search": ["the learned potential PET-MAD, with D3's dispersion, relaxed 32 placings, and has a work of separation of 1.97 J/m² for this one", "Ag₂BaGeS₄ ends, before relaxing and in one cell of its face, in Ag, S at 0.6 Å, BaGeS₂ at 2.4 Å (the cut goes through a plane of Ag₂, and leaves it partly filled, with Ag)", "HoMg ends, before relaxing and in one cell of its face, in HoMg, HoMg at 2.7 Å", "the potential has no spin, and was given Y in place of Ho"], "other_endings": [], "bonding": "shortest distance across 2.37 Å (Mg–S, the film's atom first); contacts within 1.17 times their covalent radii and 0.7 Å of both atoms' shortest: Mg–S 2.6 per nm² at 2.37–2.39 Å, Ho–S 9.1 per nm² at 2.56–2.94 Å, Mg–Ag 3.9 per nm² at 2.65–2.94 Å, Ho–Ag 5.2 per nm² at 2.83–3.11 Å", "structure": {"cell_A": [[6.262, 0.0, 0.0], [-2.3, 12.311, 0.0], [0.0, 0.0, 50.4]], "symbols": "Ag S Ba Ge S S S Ag Ag S Ba Ge S S S Ag Ag S Ba Ge S S S Ag Ag S Ba Ge S S S Ag Ag S Ba Ge S S S Ag Ag S Ba Ge S S S Ag Ag S Ba Ge S S S Ag Ag S Ba Ge S S S Ag Ag S Ba Ge S S S Ag Ag S Ba Ge S S S Ag Ho Mg Ho Mg Ho Mg Ho Mg Ho Mg Ho Mg Ho Mg Ho Mg Ho Mg Ho Mg Ho Mg Ho Mg Ho Mg Ho Mg Ho Mg Ho Mg Ho Mg Ho Mg Ho Mg Ho Mg", "substrate_atoms": 80, "positions_from_the_learned_potential_A": [[1.85, 6.5, 7.41], [1.58, 2.25, 7.26], [-2.24, 12.25, 9.27], [2.55, 2.98, 9.11], [2.07, 5.14, 9.33], [4.76, 2.8, 9.09], [1.74, 2.07, 10.99], [5.38, 2.73, 11.54], [3.39, 0.32, 11.68], [4.32, 5.16, 12.19], [2.56, 3.08, 14.0], [0.0, 0.0, 14.0], [5.65, 2.13, 14.0], [1.06, 5.95, 14.0], [4.31, 5.19, 15.83], [3.13, 0.0, 16.41], [-0.57, 3.08, 16.41], [1.76, 2.12, 16.99], [0.0, 0.0, 18.82], [2.56, 3.08, 18.82], [1.95, 5.21, 18.82], [4.76, 2.87, 18.82], [1.76, 2.12, 20.65], [-0.57, 3.08, 21.23], [3.13, 0.0, 21.23], [4.31, 5.19, 21.81], [2.56, 3.08, 23.64], [0.0, 0.0, 23.64], [5.65, 2.13, 23.64], [1.06, 5.95, 23.64], [4.33, 5.17, 25.51], [3.09, 0.21, 25.92], [-0.11, 3.53, 25.88], [1.9, 2.35, 26.72], [6.12, 0.28, 28.19], [2.04, 2.99, 29.02], [1.81, 5.27, 28.48], [4.43, 3.24, 29.94], [1.38, 3.39, 32.08], [2.34, 6.75, 30.43], [3.0, 0.35, 7.41], [0.43, 8.4, 7.26], [-1.09, 6.09, 9.27], [1.4, 9.14, 9.11], [0.92, 11.29, 9.33], [3.61, 8.95, 9.09], [0.59, 8.23, 10.99], [4.23, 8.88, 11.54], [2.24, 6.48, 11.68], [3.18, 11.31, 12.19], [1.41, 9.23, 14.0], [-1.15, 6.16, 14.0], [4.5, 8.29, 14.0], [-0.09, 12.1, 14.0], [3.16, 11.35, 15.83], [1.98, 6.16, 16.41], [-1.72, 9.23, 16.41], [0.61, 8.27, 16.99], [-1.15, 6.16, 18.82], [1.41, 9.23, 18.82], [0.8, 11.36, 18.82], [3.61, 9.03, 18.82], [0.61, 8.27, 20.65], [-1.72, 9.23, 21.23], [1.98, 6.16, 21.23], [3.16, 11.35, 21.81], [1.41, 9.23, 23.64], [-1.15, 6.16, 23.64], [4.5, 8.29, 23.64], [-0.09, 12.1, 23.64], [3.12, 11.36, 25.47], [1.79, 6.0, 26.06], [4.43, 9.26, 26.18], [0.5, 8.34, 26.66], [5.04, 6.25, 28.42], [1.22, 9.45, 28.43], [0.57, 11.59, 28.27], [3.4, 9.29, 28.68], [0.05, 8.71, 30.34], [3.39, 0.33, 30.46], [5.7, 1.97, 43.02], [0.43, 5.05, 43.14], [1.5, 3.51, 40.46], [4.63, 3.52, 40.39], [5.71, 1.97, 37.73], [0.43, 5.05, 37.73], [1.35, 3.44, 34.92], [4.5, 3.53, 34.96], [5.57, 1.89, 32.05], [0.38, 5.53, 32.35], [3.56, 5.05, 43.02], [4.55, 8.13, 43.14], [-0.64, 6.59, 40.46], [2.49, 6.59, 40.39], [3.56, 5.05, 37.73], [4.56, 8.13, 37.73], [-0.68, 6.67, 35.05], [2.48, 6.42, 34.98], [3.55, 4.74, 32.15], [4.42, 7.76, 32.15], [1.42, 8.13, 43.02], [2.41, 11.21, 43.14], [3.48, 9.67, 40.46], [0.35, 9.67, 40.39], [1.42, 8.13, 37.73], [2.41, 11.21, 37.73], [3.51, 9.58, 35.01], [0.31, 9.89, 35.03], [1.42, 8.32, 32.64], [2.31, 11.31, 32.56], [-0.72, 11.21, 43.02], [2.57, 1.98, 43.14], [3.64, 0.43, 40.46], [0.51, 0.44, 40.39], [-0.72, 11.21, 37.73], [2.57, 1.97, 37.73], [3.76, 0.46, 35.27], [0.61, 0.28, 34.82], [-0.89, 10.82, 31.88], [2.52, 1.38, 32.72]], "relaxed_positions_A": [[1.85, 6.5, 7.41], [1.58, 2.25, 7.26], [-2.24, 12.25, 9.27], [2.55, 2.98, 9.11], [2.07, 5.14, 9.33], [4.76, 2.8, 9.09], [1.74, 2.07, 10.99], [5.38, 2.73, 11.54], [3.39, 0.32, 11.68], [4.32, 5.16, 12.19], [2.56, 3.08, 14.0], [0.0, 0.0, 14.0], [5.65, 2.13, 14.0], [1.06, 5.95, 14.0], [4.31, 5.19, 15.83], [3.13, 0.0, 16.41], [-0.57, 3.08, 16.41], [1.76, 2.12, 16.99], [0.0, 0.0, 18.82], [2.56, 3.08, 18.82], [1.95, 5.21, 18.82], [4.76, 2.87, 18.82], [1.76, 2.12, 20.65], [-0.57, 3.08, 21.23], [3.13, 0.0, 21.23], [4.31, 5.19, 21.81], [2.56, 3.08, 23.64], [0.0, 0.0, 23.64], [5.65, 2.13, 23.64], [1.06, 5.95, 23.64], [4.33, 5.18, 25.5], [3.08, 0.21, 25.93], [-0.1, 3.58, 25.91], [1.9, 2.37, 26.7], [6.16, 0.25, 28.26], [2.1, 3.02, 29.03], [1.84, 5.29, 28.46], [4.46, 3.24, 30.05], [1.33, 3.27, 31.98], [2.27, 6.68, 30.49], [3.0, 0.35, 7.41], [0.43, 8.4, 7.26], [-1.09, 6.09, 9.27], [1.4, 9.14, 9.11], [0.92, 11.29, 9.33], [3.61, 8.95, 9.09], [0.59, 8.23, 10.99], [4.23, 8.88, 11.54], [2.24, 6.48, 11.68], [3.18, 11.31, 12.19], [1.41, 9.23, 14.0], [-1.15, 6.16, 14.0], [4.5, 8.29, 14.0], [-0.09, 12.1, 14.0], [3.16, 11.35, 15.83], [1.98, 6.16, 16.41], [-1.72, 9.23, 16.41], [0.61, 8.27, 16.99], [-1.15, 6.16, 18.82], [1.41, 9.23, 18.82], [0.8, 11.36, 18.82], [3.61, 9.03, 18.82], [0.61, 8.27, 20.65], [-1.72, 9.23, 21.23], [1.98, 6.16, 21.23], [3.16, 11.35, 21.81], [1.41, 9.23, 23.64], [-1.15, 6.16, 23.64], [4.5, 8.29, 23.64], [-0.09, 12.1, 23.64], [3.13, 11.36, 25.45], [1.75, 5.96, 26.06], [4.46, 9.29, 26.19], [0.51, 8.33, 26.67], [5.02, 6.27, 28.5], [1.27, 9.44, 28.45], [0.64, 11.58, 28.26], [3.46, 9.27, 28.62], [0.12, 8.7, 30.34], [3.42, 0.17, 30.54], [5.64, 1.84, 43.07], [0.37, 4.92, 43.18], [1.44, 3.38, 40.51], [4.57, 3.38, 40.44], [5.64, 1.84, 37.78], [0.37, 4.92, 37.78], [1.35, 3.31, 34.93], [4.5, 3.4, 34.99], [5.51, 1.79, 32.18], [0.24, 5.3, 32.51], [3.5, 4.92, 43.07], [4.49, 8.0, 43.18], [-0.7, 6.45, 40.51], [2.43, 6.46, 40.44], [3.5, 4.92, 37.78], [4.49, 8.0, 37.78], [-0.78, 6.52, 35.11], [2.4, 6.3, 35.05], [3.44, 4.7, 32.22], [4.34, 7.71, 32.3], [1.36, 7.99, 43.07], [2.35, 11.07, 43.18], [3.42, 9.53, 40.51], [0.29, 9.54, 40.44], [1.36, 8.0, 37.78], [2.35, 11.07, 37.78], [3.45, 9.44, 35.03], [0.26, 9.7, 35.14], [1.33, 8.13, 32.73], [2.36, 11.12, 32.57], [-0.78, 11.07, 43.07], [2.51, 1.84, 43.18], [3.58, 0.3, 40.51], [0.45, 0.3, 40.44], [-0.78, 11.07, 37.78], [2.51, 1.84, 37.78], [3.7, 0.33, 35.32], [0.53, 0.17, 34.88], [-0.86, 10.7, 32.05], [2.43, 1.28, 32.73]], "largest_force_eV_per_A": 0.058}, "notes_on_the_results": {"warnings": ["Ag₂BaGeS₄'s bare levels, and so the dipole, are those of its partly filled plane, and may be far from a real surface's. So may the line-up, where the crystals hardly bond.", "The joined cell has rearranged, moving an atom of S in Ag₂BaGeS₄ by 2.1 Å, and another search could end elsewhere.", "The crystals have begun to react or mix, and the values include that. These atoms have lost at least half of their shortest bonds to their own crystal, and are bonded to the other: 1 S of Ag₂BaGeS₄ (from Ge to Mg)."]}, "run_times": ["structure search with the learned potential PET-MAD and D3 (120 atoms): 180 s on 16 vCPUs (AMD EPYC).", "r²SCAN+rVV10 potentials and edges of a bulk crystal in our DFT code (8 atoms): 5 s on 16 vCPUs (AMD EPYC).", "HSE06 band edges of a bulk crystal in our DFT code (8 atoms): 12 s on 16 vCPUs (AMD EPYC).", "r²SCAN+rVV10 relaxation of a slab in our DFT code, 3 runs (40 to 120 atoms): 60 to 1,184 s each on 16 vCPUs (Intel Xeon).", "r²SCAN+rVV10 single point of a slab in our DFT code, 3 runs (40 to 120 atoms): 154 to 627 s each on 16 vCPUs (Intel Xeon)."]}